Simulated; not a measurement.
{"series": "The size of an interstitial Ni in crystals with a gap, at the charge +2", "what_changes": "the host", "about": "These values are gathered from the members' own records, and the series may have further members that aren't given here. A pair of members is compared in the methods that have both. The methods disagree on it if two put it in opposite orders, each by more than any stated margin, and it's otherwise too close to tell if one is within that margin. Signs are counted likewise. A percentage is null where the mean size is within the margin. Agreement between methods doesn't show that they're right.", "quantities": [{"quantity": "the relaxation volume with the Fermi level tied to the conduction band's edge, in Å³", "methods_and_checks": ["Plane-wave PAW DFT, from supercells' stresses, with each method on its own lattice. Against measurements, and as a share of their mean size, HSE06 missed the volumes of 12 dopants in Si, Ge, GaAs and diamond by 20% on average, the pressure shifts of 16 levels in Si, Ge, GaAs and InP by 19%, and the traceless dipoles of 6 defects in Si and diamond by 26%, with every clear sign right. Most of those levels' shifts are largely the band's own. No other host was checked, and so no oxide or nitride."], "members": [{"member": "4H-SiC", "HSE06": 8.2, "DD-r²SCAN": 8.5, "r²SCAN": 8.6}, {"member": "monoclinic HfO2", "HSE06": 6.2, "DD-r²SCAN": 8.0, "r²SCAN": 7.7}, {"member": "wurtzite GaN", "HSE06": 22.2, "DD-r²SCAN": 21.8, "r²SCAN": 22.0}, {"member": "α-Al2O3", "HSE06": 27.7, "DD-r²SCAN": 27.1, "r²SCAN": 27.4}], "agreement": {"margin": 0.7, "all methods": {"on_each_member's_sign": {"agree": 4, "disagree": 0}, "on_each_pair's_order": {"agree": 5, "disagree": 0, "too_close_to_tell": 1}}, "DD-r²SCAN against HSE06": {"on_each_member's_sign": {"agree": 4, "disagree": 0}, "on_each_pair's_order": {"agree": 5, "disagree": 0, "too_close_to_tell": 1}, "mean_difference": 0.275, "mean_absolute_difference_as_percent_of_the_mean_size": 4.8, "mean_absolute_difference_in_changes_between_members_as_percent_of_their_mean_size": 10.1}, "r²SCAN against HSE06": {"on_each_member's_sign": {"agree": 4, "disagree": 0}, "on_each_pair's_order": {"agree": 6, "disagree": 0}, "mean_difference": 0.35, "mean_absolute_difference_as_percent_of_the_mean_size": 3.7, "mean_absolute_difference_in_changes_between_members_as_percent_of_their_mean_size": 7.6}}}]}